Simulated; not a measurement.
{"material": "amorphous Si₈₇Al₁₃ oxynitride with 33% N", "family": "silicate, aluminate and oxynitride glasses", "design": {"Al": 13, "Mg": 0, "Sr": 0, "La": 0, "Y": 0, "Sc": 0, "Ta": 0, "Ti": 0, "nitrogen": 33}, "nominal_atomic_percent": {"Si": 32.7, "Al": 4.88, "O": 41.82, "N": 20.6}, "method": "One small cell of this glass, which a learned potential quenched from the melt. r²SCAN in the DFT code relaxed the atoms without spin, in a cell whose volume the potential had set, and HSE06 was run on the result. A gap lies between a cell's highest filled and lowest empty levels at Γ, so tail and defect states count. The formation energy is from the elements' crystals and O₂ and N₂ molecules, with no correction. The quench is many orders of magnitude faster than any real melt's, and the glass has no hydrogen or pores, so a deposited film may be denser or lighter. This composition may crystallise, unmix or lose nitrogen when it is really melted.", "check_against_measurements": "None of these values has been checked against measurements.", "atoms_in_the_cell": {"Al": 4, "N": 16, "O": 32, "Si": 25}, "shows_crystalline_order": false, "formation_energy_ev_per_atom": -2.211, "r2scan_gap_ev": 3.221, "hse06_gap_ev": 4.153, "relaxation": {"converged": true, "steps": 8, "energy_change_ev": -0.148, "largest_force_left_ev_per_angstrom": 0.02}, "structure_from_the_learned_potential": {"cubic_cell_side_angstrom": 9.938, "positions_angstrom": {"Al": [[6.018, 2.395, 6.688], [4.543, 4.21, 2.595], [6.334, 2.316, 3.722], [2.546, 8.506, 6.352]], "N": [[4.403, 5.67, 8.685], [2.106, 3.963, 9.03], [8.972, 7.516, 7.13], [1.45, 7.209, 5.695], [8.355, 9.082, 9.771], [4.813, 8.645, 3.162], [6.951, 6.937, 4.231], [2.057, 7.541, 8.123], [1.442, 2.053, 4.042], [8.682, 0.38, 7.279], [6.778, 9.243, 5.512], [6.496, 8.789, 8.172], [0.088, 0.512, 1.929], [3.245, 7.381, 0.881], [9.382, 0.312, 4.608], [7.205, 2.067, 5.419]], "O": [[0.703, 0.429, 9.196], [1.223, 5.584, 1.079], [5.243, 6.08, 2.413], [5.194, 0.993, 7.195], [1.154, 4.783, 4.16], [4.864, 1.209, 4.091], [7.763, 1.814, 2.807], [1.282, 7.166, 3.081], [5.979, 0.664, 0.373], [3.665, 4.518, 1.134], [5.88, 8.012, 0.763], [2.86, 0.656, 2.257], [5.313, 2.643, 2.051], [6.707, 6.213, 6.733], [4.633, 2.798, 9.43], [9.166, 6.124, 4.9], [3.546, 3.877, 3.937], [0.316, 2.554, 7.58], [0.681, 8.116, 0.726], [2.257, 3.557, 6.225], [7.128, 3.079, 0.273], [5.868, 3.905, 7.385], [7.142, 5.451, 9.206], [1.368, 0.316, 6.587], [2.541, 9.62, 4.607], [9.401, 4.145, 0.07], [6.189, 4.213, 3.692], [0.469, 5.228, 7.385], [7.591, 9.198, 2.888], [1.373, 2.88, 1.455], [4.254, 8.58, 6.515], [7.728, 5.296, 1.855]], "Si": [[1.316, 3.845, 7.522], [1.604, 7.074, 1.499], [4.722, 7.567, 1.796], [8.229, 8.809, 8.017], [6.737, 5.646, 3.13], [1.125, 0.62, 4.925], [3.271, 6.929, 9.095], [7.925, 6.783, 5.772], [2.13, 3.575, 4.577], [3.748, 4.177, 9.517], [6.623, 9.176, 9.845], [8.671, 0.516, 3.008], [6.052, 5.375, 7.974], [6.467, 8.565, 3.926], [0.797, 6.343, 4.42], [9.888, 9.522, 0.47], [1.457, 1.546, 2.347], [7.864, 4.52, 0.396], [5.766, 2.255, 0.547], [1.038, 4.12, 0.466], [0.269, 0.959, 7.732], [3.829, 0.128, 3.511], [5.593, 9.394, 6.842], [0.704, 6.842, 7.191], [8.015, 0.617, 5.691]]}}, "structure_relaxed_by_dft": {"cubic_cell_side_angstrom": 9.938, "positions_angstrom": {"Al": [[6.073, 2.358, 6.683], [4.51, 4.171, 2.584], [6.367, 2.295, 3.696], [2.613, 8.449, 6.316]], "N": [[4.442, 5.661, 8.683], [2.106, 4.018, 9.02], [8.989, 7.548, 7.18], [1.467, 7.212, 5.698], [8.363, 9.122, 9.815], [4.791, 8.636, 3.159], [6.892, 6.91, 4.172], [2.068, 7.483, 8.126], [1.433, 2.064, 4.054], [8.662, 0.396, 7.314], [6.874, 9.083, 5.563], [6.518, 8.751, 8.226], [0.101, 0.533, 1.94], [3.251, 7.334, 0.865], [9.398, 0.297, 4.612], [7.216, 1.992, 5.383]], "O": [[0.697, 0.44, 9.192], [1.177, 5.598, 1.119], [5.21, 6.034, 2.372], [5.267, 0.935, 7.174], [1.071, 4.828, 4.188], [4.904, 1.163, 4.099], [7.803, 1.847, 2.771], [1.29, 7.217, 3.081], [5.963, 0.648, 0.368], [3.635, 4.491, 1.119], [5.893, 7.99, 0.794], [2.865, 0.677, 2.274], [5.299, 2.62, 2.037], [6.701, 6.257, 6.711], [4.637, 2.8, 9.409], [9.123, 6.331, 4.872], [3.472, 3.896, 3.906], [0.285, 2.602, 7.611], [0.722, 8.156, 0.708], [2.231, 3.59, 6.217], [7.134, 3.03, 0.237], [5.889, 3.897, 7.325], [7.169, 5.399, 9.162], [1.354, 0.412, 6.602], [2.551, 9.635, 4.646], [9.412, 4.113, 0.083], [6.144, 4.188, 3.69], [0.446, 5.249, 7.357], [7.569, 9.252, 2.916], [1.41, 2.893, 1.461], [4.304, 8.509, 6.551], [7.681, 5.236, 1.83]], "Si": [[1.295, 3.881, 7.511], [1.601, 7.09, 1.502], [4.711, 7.534, 1.801], [8.247, 8.811, 8.077], [6.695, 5.609, 3.1], [1.126, 0.638, 4.956], [3.271, 6.877, 9.093], [7.862, 6.971, 5.76], [2.068, 3.613, 4.576], [3.763, 4.175, 9.505], [6.634, 9.169, 9.892], [8.685, 0.545, 3.018], [6.082, 5.367, 7.93], [6.454, 8.536, 3.907], [0.759, 6.407, 4.419], [9.899, 9.554, 0.486], [1.462, 1.566, 2.366], [7.859, 4.471, 0.373], [5.759, 2.241, 0.533], [1.048, 4.132, 0.478], [0.245, 1.003, 7.745], [3.831, 0.131, 3.514], [5.64, 9.327, 6.881], [0.694, 6.861, 7.189], [8.051, 0.574, 5.703]]}}, "run_times": ["a learned potential's quench at 7 K/ps in LAMMPS, 4 melts to a run, 4 runs (399 to 402 atoms): 4,190 to 4,962 s each on 4 vCPUs (AMD EPYC).", "a learned potential's quench of 6 small cells in LAMMPS (80 atoms): 216 s on 4 vCPUs (AMD EPYC).", "r²SCAN relaxation, 6 runs (77 to 80 atoms): 19 to 56 s each on 16 vCPUs (Intel Xeon).", "r²SCAN single point, 6 runs (77 to 80 atoms): 6 to 20 s each on 16 vCPUs (Intel Xeon).", "HSE06 single point, 6 runs (77 to 80 atoms): 17 to 38 s each on 16 vCPUs (Intel Xeon)."]}